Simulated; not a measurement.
{"material": "Pm-3n Nb₃Pt(110) on Pnma YCrO₃(100)", "family": "metals on semiconductors and insulators", "design": {"substrate": "YCrO3", "film": "Nb3Pt", "fit": 1}, "method": "One abrupt interface between two stoichiometric slabs in vacuum, at 0 K, with the film strained to the substrate. Indices are on the axes of each space group's standard setting. Each crystal was relaxed beforehand in r²SCAN+rVV10 in VASP. The learned potential PET-MAD ranked its faces and endings, and with D3 chose the arrangement, and but for magnetic metals and some other magnets set the film's thinning and inner displacements and each slab's far face, which DFT holds as they are. r²SCAN+rVV10 in our DFT code (PAW, 480 eV, dipole correction) relaxed up to 6 Å on each side of the interface, and the same atoms of each slab alone, for up to three pairs of endings. The values are those of the pair with the highest work of separation less the cost of its two cuts, which is the potential's less what the bare slabs gain in DFT. Band edges are those of the unstrained bulk crystals in HSE06, plus any spin–orbit shift from r²SCAN in VASP, lined up by the atoms' potentials in each slab's middle, and followed to the interface along any field there.", "check_against_measurements": {"summary": "The barriers were compared with published measurements on 249 pairs, whatever face was measured and with a pair's two barriers related by its measured gap, and were 0.45 eV off for electrons and 0.53 for holes (root mean square), with the largest misses on wide gaps. Their differences between two substrates under one metal beat predicting none, though for electrons only narrowly without the gaps of over 5 eV, but those between two metals on one substrate didn't: they were 0.44 eV off against 0.38, though 70% of those measured at 0.2 eV or more had the right sign. The works were compared with those of 62 pairs, mostly from liquid drops on ceramics or glass and then raised by 28% (the median by which the solid metals' calculated surface energies exceed their liquids' measured surface tensions), and were 0.76 J/m² too high on average, most of all on nitrides, SiC and diamond, and their differences were worse than predicting none (1.04 against 0.54 J/m²). The dipole is unchecked. Where two metals' barriers were calculated to differ by 0.65 eV or more, the measured difference was typically a third of that, so a ranking of metals is the calculation's, and may not hold in real contacts. The 25 electron barriers that were calculated at 0.6 eV or less, with 1.5 eV or more for holes, were 0.5 eV too low on average. About a fifth of the library was added after this comparison: most of its magnets, ordered alloys and semimetals, every crystal of over 24 atoms, and those with Pr, Nd or a noble gas. Eleven electron barriers with those metals, seven of them Cr's, were then 0.77 eV off, or 0.43 without Cr on BN, which was 2.2 eV too low. Three more were stopped unfinished.", "properties": {"electron barrier": {"bar": "missed, with an error in a change of substrate of 0.63 eV, against a bar of 0.40 and 1.31 for predicting no change", "least_change_taken_as_resolved": "0.65 eV"}, "hole barrier": {"bar": "missed, with an error in a change of substrate of 0.80 eV, against a bar of 0.40 and 1.71 for predicting no change", "least_change_taken_as_resolved": "0.8 eV"}}, "failed": {"a barrier's change between two metals on one substrate": "an error of 0.44 eV, against a bar of 0.40 and 0.38 for predicting no change", "work of separation": "an error in a change of 1.04 J/m², against a bar of 0.45 and 0.54 for predicting no change"}}, "known_limit": "Against measurements of liquid metals on crystals with a gap, this method's works of separation did worse than predicting no change. They are those of ideal, clean faces, and can be many times the measured ones, above all on diamond, SiC and nitrides.", "warnings": ["HSE06 can miss a magnet's gap by over 1 eV. It makes those of iron(III)'s and chromium(III)'s oxides too wide, and those of manganese(II)'s compounds too narrow.", "Nothing tests how far the two crystals would react in time, or whether this interface could be grown. Other faces, endings or oxygen contents can give very different values."], "caution": "Some of these results are doubtful; see the notes after them.", "substrate": {"formula": "YCrO3", "space_group": "Pnma", "lattice_lengths_A": [5.527, 7.524, 5.227], "face": "(100)", "cells_in_the_ending": 1, "outer_planes_before_relaxing": "O₂, YO at 0.8 Å, Cr₂O at 1.2 Å, Y at 1.5 Å", "on_the_relaxed_bare_face": "each element's outermost atom lies at a depth of 0.0 Å for O, 0.7 Å for Y and 0.9 Å for Cr", "space_group_note": "The group is that without the spins. The cell was relaxed in a magnetic order of lower symmetry.", "hse06_gap_eV": 4.43, "r2scan_rvv10_gap_without_spin_orbit_coupling_eV": 2.53, "spin_orbit_coupling_included": false, "bare_ionisation_energy_eV": 6.52, "bare_electron_affinity_eV": 2.09}, "film": {"formula": "Nb3Pt", "space_group": "Pm-3n", "lattice_lengths_A": [5.159, 5.159, 5.159], "face": "(110)", "cells_in_the_ending": 1, "outer_planes_before_relaxing": "Nb₂, Nb₂ at 0.9 Å, Pt₂ at 1.8 Å, Nb₂ at 2.7 Å", "on_the_relaxed_bare_face": "each element's outermost atom lies at a depth of 0.0 Å for Nb and 1.3 Å for Pt", "note": "The lattice lengths are the unstrained crystal's, and the bare levels the strained film's.", "bare_work_function_eV": 4.07}, "fit": "1 cell of Nb₃Pt(110) on 1 of YCrO₃(100), with [001] along [001], in 39.3 Å² and 102 atoms; the film is strained by +3.1% and +1.3% in the plane and −2.6% along its normal", "values": {"electron_barrier_eV": 2.26, "hole_barrier_eV": 2.18, "work_of_separation_J_per_m2": 2.91, "shortest_distance_across_A": 2.02, "interface_dipole_eV": -0.27}, "standard_errors": {}, "definitions": {"electron_barrier_eV": "The substrate's conduction edge less the Fermi level.", "hole_barrier_eV": "The Fermi level less the substrate's valence edge.", "work_of_separation_J_per_m2": "The energy to part the interface into two relaxed slabs, with the film still strained.", "shortest_distance_across_A": "The shortest distance between an atom of the substrate and one of the film.", "interface_dipole_eV": "How far joining raises the film's levels against the substrate's, from where a common vacuum level puts them."}, "search": ["the learned potential PET-MAD, with D3's dispersion, relaxed 30 placings of 3 pairs of endings, and has a work of separation of 3.15 J/m² for this one", "YCrO₃ ends, before relaxing and in one cell of its face, in O₂, YO at 0.8 Å, Cr₂O at 1.2 Å, Y at 1.5 Å", "Nb₃Pt ends, before relaxing and in one cell of its face, in Nb₂, Nb₂ at 0.9 Å, Pt₂ at 1.8 Å, Nb₂ at 2.7 Å", "the potential has no spin, and was given Ga in place of Cr"], "other_endings": ["in the same DFT with Nb₃Pt ending in Nb₂, Pt₂ at 0.9 Å, Nb₂ at 1.8 Å, Nb₂ at 2.7 Å, which ranks 0.18 J/m² behind: electron barrier 1.64 eV, hole barrier 2.79 eV, dipole +0.18 eV and work of separation 2.62 J/m², with a bare work function of 3.91 eV for Nb₃Pt and Nb–O nearest across (its joined cell's furthest atom, of O, moved 0.41 Å)", "in the same DFT with Nb₃Pt ending in Pt₂, Nb₂ at 0.9 Å, Nb₂ at 1.8 Å, Nb₂ at 2.7 Å, which ranks 0.49 J/m² behind: electron barrier 2.20 eV, hole barrier 2.23 eV, dipole +0.50 eV and work of separation 2.48 J/m², with a bare work function of 4.79 eV for Nb₃Pt and Nb–O nearest across (its joined cell's furthest atom, of O, moved 1.76 Å; less sure, for a rearranged joined cell)"], "bonding": "shortest distance across 2.02 Å (Nb–O, the film's atom first); contacts within 1.17 times their covalent radii and 0.7 Å of both atoms' shortest: Nb–O 15.3 per nm² at 2.02–2.31 Å, Nb–Cr 2.5 per nm² at 2.66 Å, Pt–Cr 2.5 per nm² at 2.90 Å", "magnetism": ["bulk YCrO₃ is antiferromagnetic, with 2.8 µB on Cr, which came lowest from 4 collinear starts in VASP's r²SCAN before it was relaxed, by 7 meV for each magnetic atom; longer and non-collinear orders weren't tried, and the real crystal's may differ", "in our DFT code's spheres, which differ from VASP's, its magnetic atoms nearest the interface have 2.9 µB on Cr, against 2.2 µB on Cr at the bare face; inside the slab they have 2.3 µB on Cr", "YCrO₃'s cells are counted as magnetic ones, and its slab's moments needn't cancel", "YCrO₃'s edges leave out spin–orbit coupling", "with spins started as in the bulk, the joined cell has 0.7 µB, and its parts 0.0"], "moments_of_the_structures_atoms_bohr_magnetons": [-0.04, 0.04, -0.0, 0.0, 2.22, -2.22, -0.0, 0.0, -0.01, 0.01, -0.0, 0.0, 0.0, -0.0, -2.31, 2.31, 0.0, -0.0, 0.0, -0.0, -0.01, 0.01, 0.0, -0.0, 2.33, -2.33, 0.0, -0.0, -0.0, 0.0, 0.0, -0.0, 0.0, -0.0, -2.33, 2.33, -0.0, 0.0, 0.0, -0.0, 0.0, 0.0, 0.0, 0.0, 2.33, -2.33, 0.0, -0.0, 0.0, 0.0, 0.01, -0.01, 0.0, -0.0, -2.32, 2.29, -0.01, -0.0, 0.02, 0.01, 0.0, 0.01, 0.0, 0.02, 2.35, -2.88, 0.01, -0.0, -0.02, 0.01, 0.36, 0.36, 0.03, 0.03, -0.09, -0.08, -0.0, -0.0, 0.05, 0.03, 0.01, 0.01, -0.03, -0.0, 0.03, 0.01, 0.03, 0.01, -0.0, -0.01, -0.02, -0.02, 0.01, -0.0, -0.05, -0.04, 0.02, -0.03, 0.21, 0.1, -0.05, -0.04], "structure": {"cell_A": [[5.227, 0.0, 0.0], [0.0, 7.524, 0.0], [0.0, 0.0, 46.08]], "symbols": "O O Y O Cr Cr O Y O O O O Y O Cr Cr O Y O O O O Y O Cr Cr O Y O O O O Y O Cr Cr O Y O O O O Y O Cr Cr O Y O O O O Y O Cr Cr O Y O O O O Y O Cr Cr O Y O O Nb Nb Pt Pt Nb Nb Nb Nb Nb Nb Pt Pt Nb Nb Nb Nb Nb Nb Pt Pt Nb Nb Nb Nb Nb Nb Pt Pt Nb Nb Nb Nb", "substrate_atoms": 70, "positions_from_the_learned_potential_A": [[3.49, 3.61, 6.58], [3.49, 0.15, 6.59], [2.73, 5.64, 7.19], [0.54, 1.88, 7.19], [5.1, 0.13, 7.56], [5.1, 3.64, 7.56], [4.91, 5.64, 7.52], [2.65, 1.88, 7.7], [1.55, 4.16, 8.54], [1.55, 7.13, 8.54], [4.23, 3.37, 9.24], [4.23, 0.38, 9.24], [0.14, 5.64, 9.84], [2.04, 1.88, 10.01], [2.59, 0.02, 10.22], [2.59, 3.74, 10.22], [3.14, 5.64, 10.36], [5.13, 1.88, 10.65], [1.02, 4.18, 11.35], [1.02, 7.11, 11.35], [3.62, 3.35, 11.92], [3.62, 0.41, 11.92], [2.52, 5.64, 12.64], [0.56, 1.88, 12.82], [0.0, 0.0, 13.01], [0.0, 3.76, 13.01], [4.67, 5.64, 13.21], [2.71, 1.88, 13.39], [1.61, 4.17, 14.11], [1.61, 7.12, 14.11], [4.22, 3.35, 14.68], [4.22, 0.41, 14.68], [0.1, 5.64, 15.4], [2.06, 1.88, 15.58], [2.61, 0.0, 15.78], [2.61, 3.76, 15.78], [3.17, 5.64, 15.97], [5.13, 1.88, 16.16], [1.01, 4.17, 16.87], [1.01, 7.12, 16.87], [3.62, 3.35, 17.45], [3.62, 0.41, 17.45], [2.52, 5.64, 18.16], [0.56, 1.88, 18.35], [0.0, 0.0, 18.54], [0.0, 3.76, 18.54], [4.67, 5.64, 18.74], [2.71, 1.88, 18.92], [1.61, 4.17, 19.64], [1.61, 7.12, 19.64], [4.19, 3.38, 20.24], [4.24, 0.47, 20.26], [0.11, 5.65, 20.91], [1.99, 1.84, 21.16], [2.66, 0.01, 21.3], [2.56, 3.73, 21.29], [3.21, 5.67, 21.54], [5.09, 2.13, 21.88], [0.98, 4.16, 22.32], [1.08, 6.98, 22.49], [3.44, 3.36, 23.06], [3.69, 0.5, 22.97], [2.44, 5.36, 23.62], [0.5, 1.71, 24.23], [0.01, 7.48, 23.92], [4.84, 3.97, 25.68], [4.68, 5.9, 24.8], [2.65, 1.83, 24.47], [1.51, 4.27, 25.46], [2.2, 7.07, 25.07], [0.09, 3.52, 39.49], [2.7, 2.0, 39.5], [2.48, 4.64, 38.66], [5.08, 0.88, 38.66], [4.96, 5.56, 37.99], [2.34, 7.51, 37.99], [3.67, 2.74, 36.95], [1.05, 2.79, 36.95], [4.94, 7.4, 36.16], [2.33, 5.65, 36.16], [2.34, 0.86, 35.26], [4.96, 4.68, 35.25], [4.96, 1.83, 34.37], [2.34, 3.71, 34.38], [3.66, 6.53, 33.48], [1.04, 6.53, 33.48], [4.96, 3.7, 32.59], [2.35, 1.83, 32.59], [2.35, 4.65, 31.71], [4.96, 0.88, 31.7], [4.96, 5.59, 30.85], [2.32, 7.48, 30.78], [3.65, 2.71, 29.96], [1.03, 2.79, 29.89], [4.92, 7.48, 29.08], [2.37, 5.57, 29.04], [2.25, 1.02, 28.05], [4.93, 4.6, 28.24], [4.93, 1.71, 27.19], [2.5, 3.69, 27.19], [3.68, 6.68, 26.57], [1.06, 6.4, 26.64]], "relaxed_positions_A": [[3.49, 3.61, 6.58], [3.49, 0.15, 6.59], [2.73, 5.64, 7.19], [0.54, 1.88, 7.19], [5.1, 0.13, 7.56], [5.1, 3.64, 7.56], [4.91, 5.64, 7.52], [2.65, 1.88, 7.7], [1.55, 4.16, 8.54], [1.55, 7.13, 8.54], [4.23, 3.37, 9.24], [4.23, 0.38, 9.24], [0.14, 5.64, 9.84], [2.04, 1.88, 10.01], [2.59, 0.02, 10.22], [2.59, 3.74, 10.22], [3.14, 5.64, 10.36], [5.13, 1.88, 10.65], [1.02, 4.18, 11.35], [1.02, 7.11, 11.35], [3.62, 3.35, 11.92], [3.62, 0.41, 11.92], [2.52, 5.64, 12.64], [0.56, 1.88, 12.82], [0.0, 0.0, 13.01], [0.0, 3.76, 13.01], [4.67, 5.64, 13.21], [2.71, 1.88, 13.39], [1.61, 4.17, 14.11], [1.61, 7.12, 14.11], [4.22, 3.35, 14.68], [4.22, 0.41, 14.68], [0.1, 5.64, 15.4], [2.06, 1.88, 15.58], [2.61, 0.0, 15.78], [2.61, 3.76, 15.78], [3.17, 5.64, 15.97], [5.13, 1.88, 16.16], [1.01, 4.17, 16.87], [1.01, 7.12, 16.87], [3.62, 3.35, 17.45], [3.62, 0.41, 17.45], [2.52, 5.64, 18.16], [0.56, 1.88, 18.35], [0.0, 0.0, 18.54], [0.0, 3.76, 18.54], [4.67, 5.64, 18.74], [2.71, 1.88, 18.92], [1.61, 4.17, 19.64], [1.61, 7.12, 19.64], [4.21, 3.34, 20.2], [4.23, 0.45, 20.23], [0.11, 5.66, 20.91], [2.02, 1.85, 21.16], [2.63, -0.01, 21.3], [2.58, 3.73, 21.27], [3.19, 5.63, 21.45], [5.09, 2.05, 21.82], [0.99, 4.16, 22.31], [1.04, 7.08, 22.46], [3.45, 3.33, 23.02], [3.7, 0.35, 22.98], [2.48, 5.4, 23.53], [0.41, 1.89, 24.1], [0.01, 7.48, 24.12], [5.03, 3.43, 25.32], [4.52, 5.73, 24.76], [2.58, 1.73, 24.27], [1.66, 4.26, 25.41], [1.85, 7.04, 24.99], [-0.17, 3.23, 39.44], [2.44, 1.71, 39.45], [2.22, 4.35, 38.61], [4.82, 0.59, 38.61], [4.7, 5.26, 37.94], [2.08, 7.21, 37.95], [3.41, 2.45, 36.9], [0.79, 2.49, 36.91], [4.68, 7.11, 36.11], [2.07, 5.36, 36.12], [2.08, 0.56, 35.21], [4.7, 4.38, 35.21], [4.7, 1.53, 34.32], [2.08, 3.41, 34.33], [3.4, 6.24, 33.44], [0.78, 6.23, 33.43], [4.7, 3.41, 32.54], [2.09, 1.54, 32.55], [2.09, 4.35, 31.66], [4.7, 0.59, 31.66], [4.69, 5.3, 30.75], [2.07, 7.17, 30.74], [3.36, 2.42, 29.88], [0.74, 2.54, 29.86], [4.69, 7.2, 28.97], [2.1, 5.26, 28.96], [1.99, 0.66, 28.1], [4.61, 4.31, 28.05], [4.7, 1.53, 27.15], [2.19, 3.37, 27.14], [3.46, 6.51, 26.46], [0.79, 6.06, 26.49]], "largest_force_eV_per_A": 0.061}, "notes_on_the_results": {"warnings": ["The joined cell has rearranged, moving an atom of Cr in YCrO₃ by 1.3 Å, and another search could end elsewhere."]}, "run_times": ["structure search with the learned potential PET-MAD and D3 (102 atoms): 266 s on 16 vCPUs (AMD EPYC).", "r²SCAN+rVV10 potentials and edges of a bulk crystal in our DFT code (20 atoms): 12 s on 16 vCPUs (AMD EPYC).", "HSE06 band edges of a bulk crystal in our DFT code (20 atoms): 19 s on 16 vCPUs (AMD EPYC).", "r²SCAN+rVV10 relaxation of a slab in our DFT code, 9 runs (32 to 102 atoms): 64 to 3,979 s each on 16 vCPUs (AMD EPYC, Intel Xeon).", "r²SCAN+rVV10 single point of a slab in our DFT code, 7 runs (32 to 102 atoms): 50 to 1,910 s each on 16 vCPUs (AMD EPYC, Intel Xeon)."]}